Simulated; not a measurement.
{"material": "Pnma BaSi₂O₅(100) on R-3c ScBO₃(10-14)", "family": "junctions of semiconductors and insulators", "design": {"substrate": "ScBO3", "film": "BaSi2O5", "fit": 1}, "method": "One abrupt interface between two stoichiometric slabs in vacuum, at 0 K, with the film strained to the substrate. Indices are on the axes of each space group's standard setting. Each crystal was relaxed beforehand in r²SCAN+rVV10 in VASP. The learned potential PET-MAD ranked its faces and endings, and with D3 chose the arrangement, and but for magnetic metals and some other magnets set the film's thinning and inner displacements and each slab's far face, which DFT holds as they are. r²SCAN+rVV10 in our DFT code (PAW, 480 eV, dipole correction) relaxed up to 6 Å on each side of the interface, and the same atoms of each slab alone, for up to three pairs of endings. The values are those of the pair with the highest work of separation less the cost of its two cuts, which is the potential's less what the bare slabs gain in DFT. Band edges are those of the unstrained bulk crystals in HSE06, plus any spin–orbit shift from r²SCAN in VASP, lined up by the atoms' potentials in each slab's middle, and followed to the interface along any field there.", "check_against_measurements": {"summary": "The valence offsets were compared with published measurements on 103 pairs, whatever face was measured, and the conduction offsets on 40, many of them derived from measured gaps. They were 0.91 and 0.93 eV off (root mean square). Half of the valence offsets were within 0.38 eV, but 19 missed by over 1 eV, and the worst by 3.9 eV. Sorted afterwards, those with a face that is said to be made neutral by a partly filled plane, or with a warning of a field, did no better than predicting no change, and those with a gap of over 6 eV were about 1.2 eV off. The work and the dipole are unchecked. About a fifth of the library was added after this comparison: most of its magnets, ordered alloys and semimetals, every crystal of over 24 atoms, and those with Pr, Nd or a noble gas.", "properties": {"valence offset": {"bar": "missed, with a mean error in a change of 0.92 eV, against a bar of 0.35 and 1.76 for predicting no change", "least_change_taken_as_resolved": "0.95 eV"}, "conduction offset": {"bar": "missed, with a mean error in a change of 0.70 eV, against a bar of 0.35 and 1.42 for predicting no change", "least_change_taken_as_resolved": "0.95 eV"}}}, "known_limit": "Our DFT code often warns that a k-mesh, which is shifted off Γ, lacks the crystal's symmetry. For 107 bulk crystals with that warning, the HSE06 gaps were within 0.1 eV of VASP's. Its effect on the slabs is untested.", "warnings": ["Only those faces of BaSi₂O₅ that have small cells were tried, so it may have one of lower energy.", "Nothing tests how far the two crystals would react in time, or whether this interface could be grown. Other faces, endings or oxygen contents can give very different values."], "substrate": {"formula": "ScBO3", "space_group": "R-3c", "lattice_lengths_A": [4.764, 4.764, 15.254], "face": "(10-14)", "cells_in_the_ending": 1, "outer_planes_before_relaxing": "O₂, Sc₂B₂O₂ at 0.8 Å, O₂ at 1.6 Å, O₂ at 2.8 Å", "on_the_relaxed_bare_face": "each element's outermost atom lies at a depth of 0.0 Å for O, 0.7 Å for B and 0.8 Å for Sc", "hse06_gap_eV": 6.32, "r2scan_rvv10_gap_without_spin_orbit_coupling_eV": 4.82, "spin_orbit_coupling_included": false, "bare_ionisation_energy_eV": 8.4, "bare_electron_affinity_eV": 2.09}, "film": {"formula": "BaSi2O5", "space_group": "Pnma", "lattice_lengths_A": [13.518, 7.658, 4.581], "face": "(100)", "cells_in_the_ending": 1, "outer_planes_before_relaxing": "Ba, O₂ at 0.6 Å, Si₂O at 1.8 Å, O₂ at 2.4 Å", "on_the_relaxed_bare_face": "each element's outermost atom lies at a depth of 0.0 Å for Ba, 0.3 Å for O and 1.6 Å for Si", "note": "The lattice lengths are the unstrained crystal's, and the bare levels the strained film's.", "hse06_gap_eV": 6.68, "r2scan_rvv10_gap_without_spin_orbit_coupling_eV": 5.45, "spin_orbit_coupling_included": true, "bare_ionisation_energy_eV": 6.07, "bare_electron_affinity_eV": -0.61}, "fit": "1 cell of BaSi₂O₅(100) on 1 of ScBO₃(10-14), with [001] along [1-210], in 35.7 Å² and 118 atoms; the film is strained by +4.0% and −2.2% in the plane and −0.8% along its normal", "values": {"valence_offset_eV": -1.36, "conduction_offset_eV": -1.0, "work_of_separation_J_per_m2": 0.97, "shortest_distance_across_A": 2.23, "interface_dipole_eV": -3.69, "alignment": "staggered (type II), with the lower conduction edge in BaSi₂O₅ and the higher valence edge in ScBO₃"}, "standard_errors": {}, "definitions": {"valence_offset_eV": "The film's valence edge less the substrate's.", "conduction_offset_eV": "The film's conduction edge less the substrate's.", "work_of_separation_J_per_m2": "The energy to part the interface into two relaxed slabs, with the film still strained.", "shortest_distance_across_A": "The shortest distance between an atom of the substrate and one of the film.", "interface_dipole_eV": "How far joining raises the film's levels against the substrate's, from where a common vacuum level puts them."}, "search": ["the learned potential PET-MAD, with D3's dispersion, relaxed 32 placings, and has a work of separation of 0.98 J/m² for this one", "ScBO₃ ends, before relaxing and in one cell of its face, in O₂, Sc₂B₂O₂ at 0.8 Å, O₂ at 1.6 Å, O₂ at 2.8 Å", "BaSi₂O₅ ends, before relaxing and in one cell of its face, in Ba, O₂ at 0.6 Å, Si₂O at 1.8 Å, O₂ at 2.4 Å"], "other_endings": [], "bonding": "shortest distance across 2.23 Å (O–Sc, the film's atom first); contacts within 1.17 times their covalent radii and 0.7 Å of both atoms' shortest: O–Sc 5.6 per nm² at 2.23–2.30 Å, Ba–O 8.4 per nm² at 2.52–2.98 Å, Ba–B 2.8 per nm² at 2.75 Å", "structure": {"cell_A": [[4.764, 0.0, 0.0], [0.0, 7.491, 0.0], [0.0, 0.0, 51.2]], "symbols": "O O Sc Sc B B O O O O O O Sc Sc B B O O O O O O Sc Sc B B O O O O O O Sc Sc B B O O O O O O Sc Sc B B O O O O O O Sc Sc B B O O O O O O Sc Sc B B O O O O Ba O O O Si Si O O O O Si Si O O O Ba Ba O O O Si Si O O O O Si Si O O O Ba Ba O O O Si Si O O O O Si Si O O O Ba", "substrate_atoms": 70, "positions_from_the_learned_potential_A": [[1.57, 5.29, 6.54], [3.19, 1.55, 6.55], [4.68, 0.56, 7.39], [0.08, 4.3, 7.39], [2.42, 2.4, 7.25], [2.34, 6.15, 7.25], [1.03, 2.39, 7.19], [3.73, 6.14, 7.19], [3.04, 3.33, 8.1], [1.72, 7.08, 8.1], [4.08, 0.82, 9.32], [0.68, 4.57, 9.32], [2.41, 3.57, 10.08], [2.35, 7.32, 10.08], [4.75, 5.46, 10.12], [0.01, 1.71, 10.12], [3.38, 5.46, 10.09], [1.38, 1.71, 10.1], [0.68, 6.33, 10.91], [4.08, 2.58, 10.91], [1.69, 3.86, 12.08], [3.07, 0.11, 12.08], [0.0, 6.61, 12.89], [0.0, 2.86, 12.89], [2.38, 0.99, 12.89], [2.38, 4.74, 12.89], [1.0, 0.99, 12.89], [3.76, 4.74, 12.89], [3.07, 1.87, 13.7], [1.69, 5.61, 13.7], [4.07, 6.89, 14.88], [0.69, 3.14, 14.88], [2.38, 2.15, 15.69], [2.38, 5.89, 15.69], [0.0, 4.02, 15.69], [0.0, 0.27, 15.69], [3.38, 4.02, 15.69], [1.38, 0.27, 15.69], [0.69, 4.9, 16.5], [4.07, 1.15, 16.5], [1.69, 2.43, 17.68], [3.07, 6.17, 17.68], [0.0, 5.18, 18.49], [0.0, 1.43, 18.49], [2.38, 7.05, 18.49], [2.38, 3.3, 18.49], [1.0, 7.05, 18.49], [3.76, 3.3, 18.49], [3.07, 0.44, 19.31], [1.69, 4.18, 19.31], [4.11, 5.47, 20.48], [0.73, 1.71, 20.47], [2.41, 0.69, 21.34], [2.41, 4.41, 21.25], [0.03, 2.56, 21.29], [0.04, 6.34, 21.31], [3.42, 2.55, 21.28], [1.42, 6.31, 21.31], [0.71, 3.44, 22.1], [4.14, 7.23, 22.12], [1.72, 1.04, 23.33], [3.1, 4.67, 23.17], [0.04, 3.68, 24.1], [0.04, 0.03, 24.19], [2.43, 5.65, 23.84], [2.39, 1.93, 24.15], [1.05, 5.59, 24.05], [3.78, 1.87, 24.22], [3.12, 6.52, 24.6], [1.71, 2.85, 24.88], [4.57, 1.78, 44.66], [2.47, 0.34, 44.32], [2.47, 3.23, 44.32], [1.49, 5.53, 43.35], [1.94, 4.0, 43.06], [1.94, 7.05, 43.06], [0.55, 0.29, 42.53], [0.55, 3.28, 42.53], [2.94, 6.98, 41.75], [2.94, 4.07, 41.75], [4.3, 3.33, 41.25], [4.3, 0.23, 41.25], [3.86, 1.78, 40.97], [0.11, 7.11, 39.92], [0.11, 3.95, 39.92], [2.25, 5.53, 39.36], [0.21, 1.78, 38.19], [2.35, 0.2, 37.63], [2.35, 3.36, 37.63], [3.42, 5.53, 36.6], [2.94, 3.99, 36.31], [2.94, 7.06, 36.31], [4.3, 0.33, 35.82], [4.3, 3.23, 35.82], [1.92, 6.98, 35.02], [1.92, 4.07, 35.03], [0.55, 3.31, 34.53], [0.56, 0.25, 34.53], [1.03, 1.78, 34.24], [4.73, 7.11, 33.21], [4.73, 3.94, 33.21], [2.59, 5.53, 32.65], [4.63, 1.78, 31.48], [2.6, 0.17, 30.92], [2.26, 3.23, 30.95], [1.62, 5.51, 29.76], [2.16, 3.97, 29.57], [2.1, 7.07, 29.55], [0.77, 0.36, 29.0], [1.2, 3.3, 28.42], [3.18, 7.02, 28.32], [3.59, 4.16, 28.81], [4.49, 3.35, 27.71], [4.47, 0.37, 27.74], [3.89, 1.87, 27.68], [0.3, 7.33, 26.38], [4.47, 4.1, 26.31], [2.08, 5.31, 26.56]], "relaxed_positions_A": [[1.57, 5.29, 6.54], [3.19, 1.55, 6.55], [4.68, 0.56, 7.39], [0.08, 4.3, 7.39], [2.42, 2.4, 7.25], [2.34, 6.15, 7.25], [1.03, 2.39, 7.19], [3.73, 6.14, 7.19], [3.04, 3.33, 8.1], [1.72, 7.08, 8.1], [4.08, 0.82, 9.32], [0.68, 4.57, 9.32], [2.41, 3.57, 10.08], [2.35, 7.32, 10.08], [4.75, 5.46, 10.12], [0.01, 1.71, 10.12], [3.38, 5.46, 10.09], [1.38, 1.71, 10.1], [0.68, 6.33, 10.91], [4.08, 2.58, 10.91], [1.69, 3.86, 12.08], [3.07, 0.11, 12.08], [0.0, 6.61, 12.89], [0.0, 2.86, 12.89], [2.38, 0.99, 12.89], [2.38, 4.74, 12.89], [1.0, 0.99, 12.89], [3.76, 4.74, 12.89], [3.07, 1.87, 13.7], [1.69, 5.61, 13.7], [4.07, 6.89, 14.88], [0.69, 3.14, 14.88], [2.38, 2.15, 15.69], [2.38, 5.89, 15.69], [0.0, 4.02, 15.69], [0.0, 0.27, 15.69], [3.38, 4.02, 15.69], [1.38, 0.27, 15.69], [0.69, 4.9, 16.5], [4.07, 1.15, 16.5], [1.69, 2.43, 17.68], [3.07, 6.17, 17.68], [0.0, 5.18, 18.49], [0.0, 1.43, 18.49], [2.38, 7.05, 18.49], [2.38, 3.3, 18.49], [1.0, 7.05, 18.49], [3.76, 3.3, 18.49], [3.07, 0.44, 19.31], [1.69, 4.18, 19.31], [4.11, 5.48, 20.49], [0.73, 1.71, 20.47], [2.41, 0.7, 21.33], [2.41, 4.42, 21.24], [0.04, 2.57, 21.29], [0.04, 6.34, 21.32], [3.42, 2.56, 21.29], [1.42, 6.31, 21.32], [0.72, 3.45, 22.11], [4.14, 7.24, 22.12], [1.71, 1.05, 23.33], [3.1, 4.68, 23.17], [0.04, 3.7, 24.08], [0.04, 0.05, 24.18], [2.43, 5.66, 23.84], [2.39, 1.94, 24.16], [1.05, 5.6, 24.05], [3.78, 1.88, 24.22], [3.12, 6.54, 24.62], [1.71, 2.87, 24.88], [4.57, 1.79, 44.61], [2.48, 0.35, 44.28], [2.48, 3.24, 44.28], [1.5, 5.54, 43.3], [1.95, 4.01, 43.02], [1.95, 7.06, 43.02], [0.56, 0.3, 42.49], [0.56, 3.29, 42.49], [2.94, 6.99, 41.71], [2.94, 4.08, 41.7], [4.31, 3.34, 41.2], [4.31, 0.24, 41.2], [3.86, 1.79, 40.92], [0.11, 7.12, 39.87], [0.11, 3.96, 39.87], [2.25, 5.54, 39.31], [0.22, 1.79, 38.15], [2.35, 0.21, 37.58], [2.36, 3.37, 37.59], [3.42, 5.54, 36.56], [2.94, 4.0, 36.26], [2.94, 7.07, 36.26], [4.31, 0.34, 35.77], [4.31, 3.24, 35.77], [1.93, 6.99, 34.98], [1.93, 4.08, 34.98], [0.56, 3.32, 34.49], [0.56, 0.26, 34.49], [1.04, 1.79, 34.19], [4.74, 7.12, 33.16], [4.73, 3.95, 33.16], [2.6, 5.54, 32.6], [4.63, 1.79, 31.44], [2.59, 0.18, 30.92], [2.25, 3.25, 30.96], [1.61, 5.52, 29.77], [2.15, 3.98, 29.57], [2.09, 7.08, 29.55], [0.77, 0.37, 29.01], [1.19, 3.3, 28.43], [3.18, 7.01, 28.32], [3.58, 4.17, 28.82], [4.48, 3.35, 27.72], [4.47, 0.38, 27.75], [3.86, 1.87, 27.71], [0.31, 7.35, 26.39], [4.45, 4.1, 26.32], [2.06, 5.31, 26.54]], "largest_force_eV_per_A": 0.015}, "run_times": ["structure search with the learned potential PET-MAD and D3 (118 atoms): 413 s on 16 vCPUs (AMD EPYC).", "r²SCAN+rVV10 potentials and edges of a bulk crystal in our DFT code, 2 runs (10 to 32 atoms): 5 to 9 s each on 16 vCPUs (AMD EPYC).", "HSE06 band edges of a bulk crystal in our DFT code (10 atoms): 11 s on 16 vCPUs (Intel Xeon).", "HSE06 band edges of a bulk crystal in our DFT code (32 atoms): 20 s on 60 vCPUs (Intel Xeon).", "r²SCAN+rVV10 relaxation of a slab in our DFT code, 3 runs (48 to 118 atoms): 48 to 220 s each on 16 vCPUs (AMD EPYC).", "r²SCAN+rVV10 single point of a slab in our DFT code, 3 runs (48 to 118 atoms): 32 to 101 s each on 16 vCPUs (AMD EPYC, Intel Xeon)."]}